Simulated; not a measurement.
{"formula": "Fr4Cu3F10", "space_group": "C2/m", "property": "magnetic ground state among collinear orders", "method": {"name": "r²SCAN", "program": "dft", "known_error": "On insulators without a U in our tests, it told rightly whether a magnet has a net moment or is an antiferromagnet in 124 of 135, missed measured ordered moments by 0.4 μB on average, and gave an order to 9 of 22 that really have none."}, "notes": ["The moments are spins alone, and a site's is that within a sphere whose radius is about 0.4 of its atom's shortest bond.", "A label such as Cu1 counts that element's sites, in the structure's order.", "The values with spin–orbit coupling rest on a further run, with no atom moved and the spins started along c. All the others leave it out.", "Nearly all the compounds of Fr from which the hull is built are copies of like elements' compounds, so a missing competing phase is likelier than usual."], "caution": "Some of these results are doubtful; see the notes after them.", "structure": {"cell": {"a": 14.337, "b": 6.356, "c": 8.062, "beta": 117.51}, "sites": [["Fr", "4i", 0.1884, 0, 0.7852], ["Fr", "4i", 0.4656, 0, 0.7138], ["Cu", "2a", 0, 0, 0], ["Cu", "4i", 0.1963, 0, 0.3181], ["F", "4f", 0.25, 0.25, 0.5], ["F", "4i", 0.0681, 0, 0.3316], ["F", "4i", 0.3146, 0, 0.2792], ["F", "8j", 0.1083, 0.2066, 0.0662]], "relaxed_in": "r²SCAN", "starting_structure": "a guess, made by putting other elements into another crystal's structure, with its cell estimated from like compounds, by learned potentials and a fit to DFT's volumes"}, "values": {"magnetic_order": "ferromagnetic", "kind_of_order_is_decided_in_this_method": false, "net_moment_μB_per_formula_unit": 3.0, "magnetisation_T": 0.11, "site_moments_μB": {"Cu1": 0.75, "Cu2": 0.76, "F1": 0.06, "F2": 0.06, "F3": 0.07, "F4": 0.08}, "with_spin_orbit": {"sizes_of_spin_moments_μB": {"Cu": 0.75}, "net_spin_moment_μB_per_formula_unit": 2.99}, "without_it_on_the_same_k_points": {"sizes_of_spin_moments_μB": {"Cu": 0.75}, "net_spin_moment_μB_per_formula_unit": 3.0}, "list_of_orders": [{"order": "spins opposed in none of the Cu1–Cu2 pairs at 2.80 Å, none of the Cu2–Cu2 pairs at 4.11 Å, all of the Cu1–Cu2 pairs at 6.78 Å and all at 7.24 Å", "energy_meV_per_magnetic_atom": 0.0}, {"order": "parallel spins", "energy_meV_per_magnetic_atom": 0}, {"order": "spins opposed in none of the Cu1–Cu2 pairs at 2.80 Å, half of the Cu2–Cu2 pairs at 4.11 Å, half of the Cu1–Cu2 pairs at 6.78 Å and all at 7.24 Å", "energy_meV_per_magnetic_atom": 0.3}, {"order": "spins opposed in none of the Cu1–Cu2 pairs at 2.80 Å, all of the Cu2–Cu2 pairs at 4.11 Å, all of the Cu1–Cu2 pairs at 6.78 Å and none at 7.24 Å", "energy_meV_per_magnetic_atom": 0.4}]}, "ground_state": {"method": "r²SCAN", "program": "dft", "energy_above_hull_meV_per_atom": 4}, "notes_on_the_results": {"notes": ["By their coarse meshes of k-points, the list's energies can be several meV off.", "The lowest orders that were compared lie within 1 meV per magnetic atom of each other, so in this method the crystal would order only below about 10 K, if at all, unless other pairs of spins couple more strongly.", "The magnetic order is undecided, since the lowest states are too close to rank with confidence. One of them has opposed spins and no net moment, and the values are for another. The pairs that F bridges at over 140° are Cu–F–Cu at 4.11 Å (180°).", "This is the lowest state found from 15 collinear starts. The list's distances and energies, per Cu, are from rougher runs with fewer k-points, on the structure relaxed from parallel spins. With the full k-points, and relaxed only where that promised a gain, the best other state lies within 0.1 meV per Cu of it. In the rougher runs, an opposed order at +2.0 meV per Cu has a gap in r²SCAN that is 0.58 eV wider than parallel spins'. The list leaves out further states, from +0.4 up.", "Without a U, the gap in r²SCAN of a compound with moments on an open d shell can be several times too narrow."]}}